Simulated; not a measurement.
{"subject": "Diffusion of C along the Σ3 (112)[1-10] symmetric tilt boundary of W (bcc)", "series": ["Solutes and the host's own atoms diffusing along the Σ3 (112)[1-10] symmetric tilt boundary of W (bcc), in which the moving element changes", "Diffusion of C along grain boundaries of W (bcc), in which the boundary changes", "Diffusion of C along the Σ3 (112)[1-10] symmetric tilt boundary of metals, in which the host changes"], "method": "Plane-wave PAW r²SCAN, at a cutoff of 390 eV, with no spin–orbit coupling, zero-point energy, tunnelling or entropy. The periodic cell has 120 sites and one defect, 9.0 Å from its images. Its size is fixed, as are the atoms at its second boundary, 13.0 Å away. The perfect crystal's cell has 128 sites, and meshes that are about as dense. A learned potential proposed the defect's forms and the hops between them, some of several atoms at once, within about 4.5 Å of the boundary. An optimiser of ours then relaxed on r²SCAN's forces the forms that might be lowest, and the forms and saddles of the lowest routes, aiming at 0.03 eV/Å, on 6 k-points and with a Gaussian smearing of 0.25 eV. Those runs had no spin. Each relaxed hop was traced from end to end, in steps that move no atom by more than about 1 Å, so a short one may have no points but its ends and its top. No frequencies were calculated. Each energy is a single point on 30 k-points, with a search for lower electronic states, extrapolated from a smearing of 0.15 eV. There the program solves a few k-points and interpolates to the rest, and the search's trials take a coarser mesh. The other methods are such single points on r²SCAN's deciding structures, on 30 k-points, scaled to their own volume of W: PBEsol (390 eV, lengths × 0.9952) and RPBE (390 eV, lengths × 1.0091). Lengths, charges and moments are r²SCAN's. A route is a chain of hops that carries C on without end, at least partly along the named direction, and its migration barrier is its highest point over that defect's lowest form. Each activation energy counts from the lowest state in its own cell, so where the boundary binds the mover it can have a higher one than the crystal and still carry more. An activation energy adds the cost of forming that defect from the lowest state of C in the same cell, with the host's atoms taken from or given to the perfect crystal. C was made to travel only as an interstitial.", "known_errors": "In random cases without a gap, a second search, twice as hard and on another potential, changed the easiest direction's value by 0.03 eV on average (2% of the mean value), and by over 0.1 eV in 4 of 32, and the other direction's by 0.02 eV on average (1% of the mean value), and by over 0.1 eV in 3 of 32. In tests, mostly of metals' grain boundaries, a new search in a cell of about twice the area changed the easiest direction's value by 0.15 eV on average (8% of the mean value), and by over 0.1 eV in 7 of 12, and the other direction's by 0.13 eV on average (6% of the mean value), and by over 0.1 eV in 3 of 11. One ordered boundary or interface at 0 K isn't a real one, which is more disordered and has many routes.", "lab_check": "This sort missed its lab check, of activation energies in metals. Differences between guests in one metal were off by 0.41 eV, or 148% of their measured size. Differences between metals' self-diffusion were off by 0.50 eV, or 54% of their measured size. Most guests' measurements are of the triple product, which includes segregation, and were compared with the route's top over the guest in the perfect crystal. The median of three of our higher-energy boundaries stood for a polycrystal. Each was taken in its easiest direction, though a real polycrystal needs the harder ones too.", "clean_boundary": {"method": "r²SCAN", "crystal": "bcc", "sigma": 3, "disorientation_deg": 60.0, "energy_J_m2": 0.831, "excess_volume_A": 0.09, "work_of_separation_J_m2": 6.65, "roomiest_hole_radius_A": 1.97, "roomiest_hole_radius_in_the_bulk_A": 1.77, "repeat_in_coincidence_cells": 1, "found_by": "A search of 3,727 trials on interatomic potentials, ranked by the learned PET-MAD, varied the grains' slide, the boundary's number of atoms and its repeat, at the crystal's composition. r²SCAN relaxed the lowest candidates, and this is the lowest of those that ended soundly, or the simplest that ties with it."}, "in_the_perfect_crystal": [{"defect": "C on a site", "searched": {"PET-MAD": {"starts": 5, "forms": 1}, "r²SCAN": {"forms": 1}}, "forms": [{"form": "A", "C": {"neighbours_A": {"W": [2.12, 2.14, 2.14, 2.14, 2.14]}, "next_atom_beyond_those_A": 3.44, "Voronoi_volume_A3": 13.2, "from_the_nearest_W_site_A": 1.32, "Bader_charge_e": -1.48}, "over_the_lowest_form_eV": {"r²SCAN": 0.0}}], "lowest_form_over_the_lowest_state_of_C_here_eV": {"r²SCAN": 1.44, "PBEsol": 1.27, "RPBE": 1.24}}, {"defect": "C as an interstitial", "searched": {"PET-MAD": {"starts": 18, "forms": 1, "paths": 8}, "r²SCAN": {"forms": 1, "paths": 1}}, "forms": [{"form": "A", "C": {"neighbours_A": {"W": [1.93, 1.93, 2.2, 2.2, 2.2, 2.2]}, "next_atom_beyond_those_A": 3.55, "Voronoi_volume_A3": 9.3, "Bader_charge_e": -1.72}, "over_the_lowest_form_eV": {"r²SCAN": 0.0}}], "lowest_form_over_the_lowest_state_of_C_here_eV": {"r²SCAN": 0.0, "PBEsol": 0.0, "RPBE": 0.0}, "main_hops": [{"hop": 1, "between_forms": ["A", "A"], "atoms_that_move_A": [["C", 1.58]], "C_at_the_top": {"neighbours_A": {"W": [1.98, 1.98, 1.98, 1.99]}, "next_atom_beyond_those_A": 2.84, "Voronoi_volume_A3": 10.2, "Bader_charge_e": -1.51}, "top_over_its_two_ends_eV": {"r²SCAN": [1.61, 1.61]}, "top_over_the_lowest_form_eV": {"r²SCAN": 1.61}}], "lowest_route_in_any_direction": {"hops_in_a_repeat": 2, "repeat_A": 3.17, "highest_hop": 1, "migration_barrier_eV": {"r²SCAN": 1.61, "PBEsol": 1.56, "RPBE": 1.48}}}], "at_the_boundary": [{"defect": "C on a site", "searched": {"PET-MAD": {"starts": 20, "forms": 6}, "r²SCAN": {"forms": 2}}, "forms": [{"form": "A", "C": {"height_A": 0.2, "neighbours_A": {"W": [2.03, 2.04, 2.13, 2.13, 2.26]}, "next_atom_beyond_those_A": 3.42, "Voronoi_volume_A3": 13.2, "from_the_nearest_W_site_A": 1.61, "Bader_charge_e": -1.49}, "over_the_lowest_form_eV": {"r²SCAN": 0.0}}], "lowest_form_over_the_lowest_state_of_C_here_eV": {"r²SCAN": 2.21, "PBEsol": 2.24, "RPBE": 2.03}}, {"defect": "C as an interstitial", "searched": {"PET-MAD": {"starts": 62, "forms": 8, "paths": 134}, "r²SCAN": {"forms": 4, "paths": 4}}, "forms": [{"form": "A", "C": {"height_A": 0.0, "neighbours_A": {"W": [2.04, 2.04, 2.07, 2.07, 2.22, 2.22]}, "next_atom_beyond_those_A": 3.34, "Voronoi_volume_A3": 9.4, "Bader_charge_e": -1.73}, "over_the_lowest_form_eV": {"r²SCAN": 0.0}}, {"form": "B", "C": {"height_A": 1.29, "neighbours_A": {"W": [1.96, 1.97, 2.16, 2.19, 2.19, 2.19]}, "next_atom_beyond_those_A": 3.48, "Voronoi_volume_A3": 9.4, "Bader_charge_e": -1.73}, "over_the_lowest_form_eV": {"r²SCAN": 0.67}}, {"form": "C", "C": {"height_A": 1.92, "neighbours_A": {"W": [1.94, 1.97, 2.15, 2.21, 2.21, 2.22]}, "next_atom_beyond_those_A": 3.48, "Voronoi_volume_A3": 9.5, "Bader_charge_e": -1.73}, "over_the_lowest_form_eV": {"r²SCAN": 0.97}}, {"form": "D", "C": {"height_A": 0.62, "neighbours_A": {"W": [1.94, 1.95, 2.17, 2.23, 2.26, 2.32]}, "next_atom_beyond_those_A": 3.08, "Voronoi_volume_A3": 9.8, "Bader_charge_e": -1.67}, "over_the_lowest_form_eV": {"r²SCAN": 1.14}}], "lowest_form_over_the_lowest_state_of_C_here_eV": {"r²SCAN": 0.0, "PBEsol": 0.0, "RPBE": 0.0}, "main_hops": [{"hop": 1, "between_forms": ["A", "D"], "atoms_that_move_A": [["C", 1.42]], "C_at_the_top": {"height_A": 0.33, "neighbours_A": {"W": [1.97, 1.98]}, "next_atom_beyond_those_A": 2.17, "Voronoi_volume_A3": 10.2, "Bader_charge_e": -1.58}, "top_over_its_two_ends_eV": {"r²SCAN": [1.28, 0.14]}, "top_over_the_lowest_form_eV": {"r²SCAN": 1.28}}, {"hop": 2, "between_forms": ["B", "C"], "atoms_that_move_A": [["C", 1.59]], "C_at_the_top": {"height_A": 1.51, "neighbours_A": {"W": [2.01, 2.01, 2.04, 2.1]}, "next_atom_beyond_those_A": 2.48, "Voronoi_volume_A3": 10.1, "Bader_charge_e": -1.55}, "top_over_its_two_ends_eV": {"r²SCAN": [1.47, 1.16]}, "top_over_the_lowest_form_eV": {"r²SCAN": 2.13}}, {"hop": 3, "between_forms": ["D", "B"], "atoms_that_move_A": [["C", 1.54]], "C_at_the_top": {"height_A": 0.99, "neighbours_A": {"W": [1.98, 1.98, 1.99, 2.03]}, "next_atom_beyond_those_A": 2.8, "Voronoi_volume_A3": 10.5, "Bader_charge_e": -1.5}, "top_over_its_two_ends_eV": {"r²SCAN": [1.36, 1.84]}, "top_over_the_lowest_form_eV": {"r²SCAN": 2.5}}, {"hop": 4, "between_forms": ["C", "D"], "atoms_that_move_A": [["C", 1.7]], "C_at_the_top": {"height_A": 1.29, "neighbours_A": {"W": [1.97, 1.97, 1.98, 2.02]}, "next_atom_beyond_those_A": 2.78, "Voronoi_volume_A3": 10.6, "Bader_charge_e": -1.47}, "top_over_its_two_ends_eV": {"r²SCAN": [1.75, 1.58]}, "top_over_the_lowest_form_eV": {"r²SCAN": 2.72}}], "lowest_route_along_[1-10]": {"hops_in_a_repeat": 4, "repeat_A": {"[1-10]": 4.48, "[11-1]": 0.0}, "highest_hop": 3, "migration_barrier_eV": {"r²SCAN": 2.5, "PBEsol": 2.48, "RPBE": 2.32}}, "lowest_route_along_[11-1]": {"hops_in_a_repeat": 3, "repeat_A": {"[1-10]": 0.0, "[11-1]": 2.74}, "highest_hop": 4, "migration_barrier_eV": {"r²SCAN": 2.72, "PBEsol": 2.71, "RPBE": 2.54}}}], "result": {"in the perfect crystal": {"carried_in_r²SCAN_by": "C as an interstitial", "activation_energy_eV": {"r²SCAN": 1.61, "PBEsol": 1.56, "RPBE": 1.48}}, "along [1-10]": {"carried_in_r²SCAN_by": "C as an interstitial", "activation_energy_eV": {"r²SCAN": 2.5, "PBEsol": 2.48, "RPBE": 2.32}}, "along [11-1]": {"carried_in_r²SCAN_by": "C as an interstitial", "activation_energy_eV": {"r²SCAN": 2.72, "PBEsol": 2.71, "RPBE": 2.54}}, "segregation_energy_eV_negative_if_bound": {"r²SCAN": -1.7, "PBEsol": -1.67, "RPBE": -1.56}, "easiest_top_over_the_lowest_state_in_the_perfect_crystal_eV": {"r²SCAN": 0.8, "PBEsol": 0.81, "RPBE": 0.77}, "easiest_direction_less_the_perfect_crystal_eV": {"r²SCAN": 0.89, "PBEsol": 0.92, "RPBE": 0.84}, "agreement": "The methods agree on the sign. In r²SCAN, PBEsol and RPBE the activation energy is higher along the boundary. They span 0.08 eV, or 9% of the largest.", "with_the_segregation_energy_counted": {"about": "That difference plus the segregation energy is the change in the activation energy of the flux of C, while it's dilute and in equilibrium with the perfect crystal. A strongly bound one soon fills its sites, and then gains less.", "easiest_direction_less_the_perfect_crystal_eV": {"r²SCAN": -0.8, "PBEsol": -0.75, "RPBE": -0.71}, "agreement": "The methods agree on the sign. In r²SCAN, PBEsol and RPBE that flux has a lower activation energy along the boundary. They span 0.09 eV, or 11% of the largest."}, "log10_rates": {"about": "The common logarithm of (kT/h) exp(−E/kT), per second, with that activation energy as E. The prefactor is assumed, and entropies and correlation are left out, so it may be off by a few powers of ten.", "at_100_C": {"easiest direction": {"r²SCAN": -20.9, "PBEsol": -20.6, "RPBE": -18.4, "spread": 2.5}, "perfect crystal": {"r²SCAN": -8.9, "PBEsol": -8.2, "RPBE": -7.1, "spread": 1.8}}, "at_400_C": {"easiest direction": {"r²SCAN": -5.6, "PBEsol": -5.4, "RPBE": -4.2, "spread": 1.4}, "perfect crystal": {"r²SCAN": 1.1, "PBEsol": 1.5, "RPBE": 2.1, "spread": 1.0}}}}, "structures": {"of": "C as an interstitial, at the boundary, relaxed in r²SCAN", "cell_A": [[8.9633, 0.0, 0.0], [4.4816, 8.2333, 0.0], [0.0, 0.0, 26.0521]], "boundary_at_z_A": 13.03, "symbols": "W W W W W W W W W W W W W W W W W W W W W W W W W W W W W W W W W W W W W W W W W W W W W W W W W W W W W W W W W W W W W W W W W W W W W W W W W W W W W W W W W W W W W W W W W W W W W W W W W W W W W W W W W W W W W W W W W W W W W W W W C", "lowest_form_A": [[0.0, 0.48, 0.0], [2.24, 2.29, 1.37], [2.24, 2.29, 24.68], [4.48, 0.48, 0.0], [6.72, 2.29, 1.37], [6.72, 2.29, 24.68], [4.48, 3.22, 0.0], [6.72, 5.03, 1.37], [6.72, 5.03, 24.68], [4.48, 5.97, 0.0], [6.72, 7.78, 1.37], [6.72, 7.78, 24.68], [8.96, 3.22, 0.0], [11.2, 5.03, 1.37], [11.2, 5.03, 24.68], [8.96, 5.97, 0.0], [11.2, 7.78, 1.37], [11.2, 7.78, 24.68], [0.0, 1.38, 2.63], [2.24, 0.45, 3.92], [0.0, 2.28, 5.21], [2.24, 1.37, 6.5], [0.0, 0.46, 7.79], [2.24, 2.3, 9.06], [-0.01, 1.37, 10.37], [2.24, 0.57, 11.54], [0.01, 2.26, 13.02], [2.24, 0.58, 14.51], [-0.01, 1.37, 15.68], [2.24, 2.31, 16.99], [0.0, 0.46, 18.26], [2.24, 1.37, 19.55], [-0.0, 2.28, 20.84], [2.24, 0.45, 22.13], [-0.0, 1.38, 23.43], [4.48, 1.38, 2.63], [6.72, 0.45, 3.92], [4.48, 2.28, 5.21], [6.72, 1.37, 6.5], [4.48, 0.46, 7.79], [6.72, 2.29, 9.08], [4.49, 1.37, 10.37], [6.72, 0.44, 11.66], [4.47, 2.25, 13.02], [6.72, 0.44, 14.39], [4.49, 1.37, 15.68], [6.72, 2.29, 16.97], [4.48, 0.46, 18.26], [6.72, 1.37, 19.55], [4.48, 2.28, 20.84], [6.72, 0.45, 22.13], [4.48, 1.38, 23.43], [4.48, 4.12, 2.63], [6.72, 3.19, 3.92], [4.48, 5.03, 5.21], [6.72, 4.11, 6.5], [4.48, 3.2, 7.79], [6.72, 5.02, 9.06], [4.49, 4.11, 10.38], [6.72, 3.17, 11.66], [4.47, 4.95, 13.03], [6.72, 3.17, 14.4], [4.49, 4.11, 15.67], [6.72, 5.02, 16.99], [4.48, 3.2, 18.26], [6.72, 4.12, 19.55], [4.48, 5.03, 20.85], [6.72, 3.19, 22.13], [4.48, 4.12, 23.43], [4.48, 6.87, 2.63], [6.72, 5.94, 3.92], [4.48, 7.77, 5.21], [6.72, 6.86, 6.49], [4.48, 5.94, 7.79], [6.72, 7.77, 9.08], [4.48, 6.85, 10.37], [6.72, 5.91, 11.61], [4.52, 7.69, 13.02], [6.72, 5.91, 14.45], [4.48, 6.85, 15.68], [6.72, 7.77, 16.98], [4.48, 5.95, 18.26], [6.72, 6.86, 19.56], [4.48, 7.77, 20.84], [6.72, 5.94, 22.13], [4.48, 6.87, 23.43], [8.96, 4.12, 2.63], [11.2, 3.19, 3.92], [8.96, 5.03, 5.21], [11.2, 4.12, 6.5], [8.97, 3.2, 7.79], [11.2, 5.04, 9.08], [8.96, 4.11, 10.39], [11.2, 3.24, 11.65], [8.98, 4.95, 13.03], [11.2, 3.24, 14.41], [8.96, 4.11, 15.67], [11.2, 5.04, 16.97], [8.97, 3.2, 18.26], [11.2, 4.12, 19.55], [8.96, 5.03, 20.85], [11.2, 3.19, 22.13], [8.96, 4.12, 23.43], [8.96, 6.87, 2.63], [11.2, 5.94, 3.92], [8.96, 7.77, 5.21], [11.2, 6.86, 6.5], [8.97, 5.94, 7.79], [11.2, 7.78, 9.09], [8.97, 6.85, 10.37], [11.2, 5.95, 11.65], [8.93, 7.7, 13.03], [11.2, 5.95, 14.4], [8.97, 6.85, 15.68], [11.2, 7.78, 16.96], [8.97, 5.95, 18.26], [11.2, 6.86, 19.55], [8.96, 7.77, 20.85], [11.2, 5.94, 22.13], [8.96, 6.87, 23.42], [2.24, -0.82, 13.02]], "top_of_the_easiest_route_A": [[0.0, 0.48, 0.0], [2.24, 2.29, 1.37], [2.24, 2.29, 24.68], [4.48, 0.48, 0.0], [6.72, 2.29, 1.37], [6.72, 2.29, 24.68], [4.48, 3.22, 0.0], [6.72, 5.03, 1.37], [6.72, 5.03, 24.68], [4.48, 5.97, 0.0], [6.72, 7.78, 1.37], [6.72, 7.78, 24.68], [8.96, 3.22, 0.0], [11.2, 5.03, 1.37], [11.2, 5.03, 24.68], [8.96, 5.97, 0.0], [11.2, 7.78, 1.37], [11.2, 7.78, 24.68], [-0.0, 1.38, 2.62], [2.23, 0.45, 3.92], [-0.01, 2.28, 5.2], [2.23, 1.36, 6.49], [-0.02, 0.45, 7.78], [2.22, 2.28, 9.06], [-0.03, 1.36, 10.35], [2.21, 0.46, 11.63], [-0.01, 2.29, 13.0], [2.22, 0.4, 14.38], [0.01, 1.39, 15.66], [2.26, 2.3, 16.95], [0.02, 0.48, 18.27], [2.26, 1.38, 19.55], [0.01, 2.29, 20.85], [2.25, 0.45, 22.13], [0.0, 1.38, 23.43], [4.48, 1.38, 2.62], [6.72, 0.45, 3.92], [4.47, 2.28, 5.2], [6.71, 1.37, 6.49], [4.47, 0.45, 7.79], [6.7, 2.29, 9.07], [4.45, 1.35, 10.36], [6.66, 0.47, 11.63], [4.46, 2.18, 13.01], [6.71, 0.46, 14.42], [4.47, 1.36, 15.65], [6.74, 2.3, 16.97], [4.5, 0.47, 18.26], [6.73, 1.38, 19.56], [4.49, 2.29, 20.85], [6.73, 0.45, 22.13], [4.48, 1.38, 23.43], [4.48, 4.12, 2.62], [6.72, 3.19, 3.92], [4.47, 5.03, 5.2], [6.71, 4.11, 6.49], [4.47, 3.19, 7.77], [6.7, 5.04, 9.08], [4.47, 4.08, 10.34], [6.72, 3.19, 11.63], [4.47, 4.86, 12.83], [6.73, 3.16, 14.38], [4.5, 4.12, 15.65], [6.75, 5.03, 17.01], [4.5, 3.21, 18.24], [6.74, 4.11, 19.57], [4.49, 5.03, 20.85], [6.73, 3.2, 22.13], [4.49, 4.12, 23.43], [4.48, 6.87, 2.62], [6.72, 5.94, 3.92], [4.47, 7.77, 5.2], [6.71, 6.86, 6.5], [4.47, 5.94, 7.78], [6.7, 7.78, 9.07], [4.46, 6.85, 10.35], [6.73, 5.95, 11.64], [4.31, 7.82, 12.89], [6.9, 5.8, 14.5], [4.48, 6.96, 15.83], [6.76, 7.78, 16.98], [4.5, 5.94, 18.3], [6.74, 6.87, 19.56], [4.49, 7.78, 20.85], [6.73, 5.94, 22.14], [4.48, 6.87, 23.43], [8.96, 4.12, 2.62], [11.2, 3.19, 3.92], [8.95, 5.03, 5.2], [11.19, 4.11, 6.49], [8.95, 3.2, 7.78], [11.18, 5.03, 9.06], [8.95, 4.1, 10.37], [11.18, 3.18, 11.61], [9.02, 4.99, 13.01], [11.23, 3.19, 14.38], [9.02, 4.09, 15.68], [11.24, 5.05, 16.96], [8.98, 3.21, 18.26], [11.22, 4.12, 19.55], [8.98, 5.03, 20.85], [11.21, 3.2, 22.13], [8.97, 4.13, 23.43], [8.96, 6.87, 2.62], [11.2, 5.94, 3.92], [8.95, 7.77, 5.2], [11.19, 6.86, 6.49], [8.95, 5.94, 7.79], [11.18, 7.77, 9.07], [8.94, 6.84, 10.38], [11.2, 5.92, 11.62], [8.93, 7.71, 13.02], [11.22, 5.95, 14.4], [9.03, 6.85, 15.7], [11.19, 7.81, 17.0], [8.99, 5.95, 18.27], [11.22, 6.87, 19.56], [8.97, 7.78, 20.85], [11.21, 5.94, 22.13], [8.97, 6.87, 23.43], [5.08, 6.39, 14.02]]}, "run_times": ["search for forms and paths on the learned potential PET-MAD, 11 runs (120 to 129 atoms): 1 to 238 s each on 8 vCPUs (AMD EPYC, AMD EPYC 9755, Intel Xeon).", "search for forms and paths on the learned potential PET-MAD, 2 runs (120 to 121 atoms): 22 to 719 s each on 16 vCPUs (AMD EPYC 9755, Intel Xeon).", "r²SCAN relaxations of forms, paths and saddles in the DFT code, 12 runs (120 to 129 atoms): 178 to 443 s each on 8 vCPUs (AMD EPYC).", "force constants on the learned potential PET-MAD, from which DFT's optimiser starts (120 atoms): 48 s on 8 vCPUs (AMD EPYC 9755).", "r²SCAN relaxations of forms, paths and saddles in the DFT code (120 atoms): 11 s on one H100.", "r²SCAN single point, with a search for lower electronic states, in the DFT code, 2 runs (120 to 129 atoms): 33 to 37 s each on one H100.", "PBEsol stresses of the perfect crystal, for its lattice, in the DFT code (1 atoms): 4 s on 16 vCPUs (AMD EPYC).", "PBEsol single point, with a search for lower electronic states, in the DFT code (120 atoms): 22 s on one H100.", "RPBE stresses of the perfect crystal, for its lattice, in the DFT code (1 atoms): 5 s on 16 vCPUs (AMD EPYC).", "RPBE single point, with a search for lower electronic states, in the DFT code, 2 runs (120 to 121 atoms): 22 to 25 s each on one H100.", "r²SCAN single point, with a search for lower electronic states, in the DFT code, 3 runs (121 to 129 atoms): 34 to 40 s each on one H200.", "r²SCAN single point, with a search for lower electronic states, in the DFT code, 9 runs (120 to 128 atoms): 259 to 465 s each on 16 vCPUs (AMD EPYC).", "PBEsol single point, with a search for lower electronic states, in the DFT code, 6 runs (121 to 129 atoms): 14 to 25 s each on one H200.", "RPBE single point, with a search for lower electronic states, in the DFT code, 5 runs (121 to 129 atoms): 14 to 30 s each on one H200.", "PBEsol single point, with a search for lower electronic states, in the DFT code, 2 runs (120 to 128 atoms): 101 to 263 s each on 16 vCPUs (AMD EPYC).", "RPBE single point, with a search for lower electronic states, in the DFT code, 2 runs (120 to 128 atoms): 89 to 295 s each on 16 vCPUs (AMD EPYC)."]}